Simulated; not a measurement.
{"formula": "GdScZn4", "space_group": "P6/mmm", "property": "Bader charges", "method": {"name": "r²SCAN, with Bader's analysis of the density", "program": "our DFT code", "known_error": "In our tests on over 100 crystals, our DFT code's and VASP's mean charges of an element differed by 0.01 e in the median, and by about 0.3 e at most, in perchlorates, where our DFT code's match a calculation with all the electrons."}, "notes": ["A Bader charge is not an oxidation state: in a salt it's usually smaller, and in an alloy it also counts how the atoms share the space.", "Our own script averages the atoms' charges, and gives any maximum of the density on a bond between two like atoms of a non-metal or metalloid to those atoms.", "Electrons between the atoms, as in an electride, count as an atom's unless the density has a maximum there.", "The remaining notes are on the crystal's structure and ground state.", "r²SCAN can choose the wrong magnetic order in a metal."], "structure": {"cell": {"a": 4.355, "c": 6.874}, "sites": [["Gd", "1a", 0, 0, 0], ["Sc", "1b", 0, 0, 0.5], ["Zn", "4h", "1/3", "2/3", 0.2882]], "relaxed_in": "r²SCAN", "starting_structure": "a guess, made by putting other elements into another crystal's structure, and relaxing or resizing it with learned potentials"}, "values": {"mean_charges_e": {"Gd": 1.48, "Sc": 1.5, "Zn": -0.75}, "mean_basin_volumes_Å3": {"Gd": 19.8, "Sc": 11.7, "Zn": 20.4}}, "ground_state": {"method": "r²SCAN", "program": "our DFT code", "energy_above_hull_meV_per_atom": 0, "magnetic_order": "ferromagnetic"}, "run_times": {"this_property": ["Our DFT code, r²SCAN single point with Bader charges (6 atoms, 1,152 k-points, spin-polarised): 28 s on 4 vCPUs (AMD EPYC)."]}}